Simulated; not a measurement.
{"formula": "VNiIr2", "space_group": "R-3m", "property": "orbital make-up of the electronic states", "method": {"name": "r²SCAN, with Löwdin's projections of the states", "program": "our DFT code", "known_error": "In our tests on 61 crystals, our DFT code and VASP agreed within 0.05 eV on a centre and 1 point on a share nine times in ten, but another choice of orbitals often changes a share by 10 to 60% of itself, and typically moves a centre by 0.1 eV, or by 0.3 for an early metal's d and 0.7 for a metal's p."}, "notes": ["Our DFT code projects the states on free atoms' orbitals, made orthogonal by Löwdin's method, and our own script averages over energy, so counts and shares are approximate.", "A shell's centre is the mean energy of the middle 80% of its filled states, over all its element's atoms, and its marks are the means around their 10% and 90% points. Its count includes its share of the bonds, so a formally empty shell has one too.", "Energies are from the Fermi level, and states are counted down to −12 eV, or −17 for V 3d. A shell may have gaps between its marks, so its centre is a mean and needn't be a level. Weight in a distant band can pull a mark far out, and the centre too.", "Densities of states are of both spins, and are converged to about 5%, except beside narrow peaks and in dips. Those at the Fermi level are averaged over about 0.1 eV, so beside a steep edge they take in its tail.", "The rest of the states lies in shells that aren't named, such as most elements' outer s, or in no orbital, as between the atoms. Most metals' empty p shells aren't projected on, so their neighbours' counts and shares take in part of that weight.", "These states are calculated without spin–orbit coupling, which would split Ir 5d."], "caution": "The crystal's structure or ground state is in some doubt; see the notes after the results.", "values": {"filled_shells": {"V 3d": {"electrons_per_atom": 3.9, "centre_eV": -2.68, "lower_mark_eV": -5.8, "upper_mark_eV": -0.8}, "Ni 3d": {"electrons_per_atom": 8.8, "centre_eV": -2.09, "lower_mark_eV": -4.0, "upper_mark_eV": -0.8}, "Ir 5d": {"electrons_per_atom": 7.9, "centre_eV": -3.96, "lower_mark_eV": -6.4, "upper_mark_eV": -1.2}}, "states_at_the_fermi_level_per_eV_per_atom": 0.59, "mean_states_per_eV_per_atom_in_ranges_from_the_fermi_level": {"−1.5 to 0 eV": 1.07, "−0.3 to 0 eV": 0.5, "0 to 0.3 eV": 0.74, "0 to 1.5 eV": 1.17}, "shares_at_the_fermi_level_percent": {"Ni 3d": 34, "Ir 5d": 33, "V 3d": 25, "the rest": 8}, "states_at_the_fermi_level_per_eV_per_atom_of_its_element": {"V 3d": 0.58, "Ni 3d": 0.81, "Ir 5d": 0.39}}, "structure": {"cell": {"a": 5.357, "c": 18.909}, "sites": [["V", "3a", 0, 0, 0], ["V", "6c", 0, 0, 0.218], ["Ni", "9e", 0.5, 0, 0], ["Ir", "18h", 0.1652, 0.8348, 0.5589]], "relaxed_in": "r²SCAN", "starting_structure": "a guess, made by putting other elements into another crystal's structure, and relaxing or resizing it with learned potentials"}, "ground_state": {"method": "r²SCAN", "program": "our DFT code", "energy_above_hull_meV_per_atom": 14, "magnetic_order": "ferromagnetic", "kind_of_order_is_decided_in_this_method": false}, "notes_on_the_results": {"notes": ["Within 1.5 eV of the Fermi level the density of states, per eV and atom and averaged over about 0.1 eV, is highest (1.80) at +1.35 eV. Within 1.5 eV of the Fermi level it is lowest (0.49) at −0.20 eV.", "The remaining notes are on the crystal's structure and ground state.", "The magnetic order is undecided, since the lowest states are too close to rank with confidence. DFT often gives a metal weak moments that the real one lacks, so this one's may not be real."]}, "run_times": {"this_property": ["Our DFT code, r²SCAN single point with density of states (12 atoms, 8×8×8 k-mesh, 15×15×15 k-mesh for the density of states, spin-polarised): 51 s on 16 vCPUs (AMD EPYC)."]}}